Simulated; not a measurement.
{"formula": "Na5EuNbP4", "space_group": "Cc", "property": "effective masses", "method": {"name": "r²SCAN without spin–orbit coupling or phonons, as the bare bands' conductivity masses, averaged over each edge's carriers at 300 K", "program": "The DFT code and BoltzTraP2 26.3.1", "known_error": "We have no test on magnets or on bands as narrow as its holes', whose masses depend strongly on the functional, and whose real carriers often hop as small polarons."}, "notes": ["A carrier's mass is the harmonic mean over directions.", "The distance to the next band is the least at one k-point, among the states within 0.1 eV of the edge.", "A density-of-states mass is that of one band with both spins which would hold as many carriers.", "Spin–orbit coupling on its heavy atoms can change the masses markedly.", "Spin–orbit coupling splits a degenerate valence top, and can make the holes' density-of-states mass lighter.", "The moments are held in their order, which a real crystal may have lost at 300 K. Another order, even of nearly the same energy, can halve or double a heavy mass.", "Values are capped at 50 mₑ. A heavier mass is only rough, and the interpolation's noise can make it far too light.", "r²SCAN puts europium's filled 4f states too high, so the holes here may be theirs where a real crystal's aren't.", "Coordinates of k are in the reciprocal axes of the conventional cell.", "The remaining notes are on the crystal's structure and ground state.", "r²SCAN can make the volume of a compound of divalent Eu 5% too small.", "r²SCAN puts europium's filled 4f states too high, so the real gap may be much wider than r²SCAN's.", "r²SCAN can choose the wrong magnetic order, or give one to a crystal that really has none."], "caution": "Some of these results are doubtful; see the notes after them.", "structure": {"cell": {"a": 9.249, "b": 16.078, "c": 7.267, "beta": 91.04}, "sites": [["Na", "4a", 0, 0.0337, 0], ["Na", "4a", 0.0112, 0.3611, 0.3354], ["Na", "4a", 0.2274, 0.4309, 0.8077], ["Na", "4a", 0.2887, 0.0703, 0.3475], ["Na", "4a", 0.3021, 0.2667, 0.4992], ["Eu", "4a", 0.2094, 0.236, 0.0064], ["Nb", "4a", 0.0077, 0.1649, 0.6105], ["P", "4a", 0.0026, 0.3066, 0.7206], ["P", "4a", 0.0082, 0.171, 0.2812], ["P", "4a", 0.2178, 0.0976, 0.7312], ["P", "4a", 0.2896, 0.4024, 0.201]], "relaxed_in": "r²SCAN", "starting_structure": "a guess, made by putting other elements into another crystal's structure, and relaxing or resizing it with learned potentials"}, "values": {"electron_mass_mₑ": 0.86, "electron_masses_by_direction_mₑ": {"at 12° from [101]": 0.47, "along b": 1.4, "at 2° from [10−1]": 1.6}, "electron_density_of_states_mass_mₑ": 0.58, "effective_density_of_conduction_states_at_300_K_per_cm3": 1.1e+19, "conduction_bottom_at": "Γ", "distance_to_the_next_conduction_band_of_its_spin_eV": 0.57, "distance_to_the_conduction_bottom_of_the_other_spin_eV": 0.25, "hole_mass_mₑ": "over 50", "hole_masses_by_direction_mₑ": {"normal to the ab plane": 22, "along a": "over 50", "along b": "over 50"}, "hole_density_of_states_mass_mₑ": 17, "effective_density_of_valence_states_at_300_K_per_cm3": 1.7e+21, "valence_top_at": "zone-boundary point k = (0, 0, 0.5)", "distance_to_the_next_valence_band_of_its_spin_eV": 0.0, "distance_to_the_valence_top_of_the_other_spin_eV": 1.13}, "ground_state": {"method": "r²SCAN", "program": "dft", "energy_above_hull_meV_per_atom": 0, "magnetic_order": "ferromagnetic", "kind_of_order_is_decided_in_this_method": false}, "notes_on_the_results": {"notes": ["Holes, whose edge lies at the zone-boundary point k = (0, 0, 0.5): 22.0 mₑ normal to the ab plane, 88 along a and 460 along b, with a harmonic mean of 51. Their density-of-states mass, that of one band with both spins which would hold as many carriers as all their valleys do, is 16.5 mₑ. Two bands of one spin meet at the edge, to within 5 meV. The other spin's edge lies about 1.13 eV lower.", "The gap of these bands, 0.21 eV, is well under HSE06's, 1.32, so their edges may be other states than the real ones, or have other shapes.", "The remaining notes are on the crystal's structure and ground state.", "The magnetic order is undecided, since the lowest states are too close to rank with confidence.", "The gap depends on the order: in r²SCAN and on the same k-points, another state, with opposed spins and no net moment, has a gap that is 0.06 eV wider."]}, "run_times": {"this_property": ["r²SCAN single point with band energies, 6 runs (22 atoms, 80 k-points, spin-polarised): from 20 s (bands at 1 k-point) to 94 s (bands at 320 k-points) on 16 vCPUs (AMD EPYC), summing to 6.4 min.", "BoltzTraP2, band interpolation and Boltzmann transport (22 atoms, 17 bands, 493 irreducible k-points): 5 s on 4 vCPUs (AMD EPYC).", "Together these used 1.7 vCPU-hours."]}}